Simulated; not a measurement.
{"formula": "BaMgB2O5", "space_group": "P2_1/c", "property": "lattice thermal conductivity", "of": {"temperature_K": 300}, "method": {"name": "the phonons' Boltzmann equation with three-phonon, four-phonon and isotope scattering, and wave-like tunnelling between branches, on forces from r²SCAN", "program": "The DFT code, phono3py 4.13 and FourPhonon 1.3, with our own scripts for the force constants", "known_error": "In our test of r²SCAN near 300 K on 44 crystals that are bonded in three dimensions, it lay typically 13% above single crystals' measured values and 50% above polycrystals', and one in ten was off by a factor of 2."}, "notes": ["The crystal is taken as perfectly ordered, and any mixing of its elements on one kind of site, as in a solid solution, would usually lower the conductivity, and greatly if their masses differ widely.", "The conductivity is a mean over directions, for the perfect lattice as it is at 0 K, whether or not that survives to this temperature.", "The force constants were fitted to the forces in 70 randomly displaced supercells, with Born charges found by perturbation theory with r²SCAN.", "The strongest bonds set the cubic forces' share, which says little of a loosely held atom.", "The carriers' medians are weighted by the heat that each mode carries, and that of the free path needn't be the product of the other two. These medians follow whichever modes still carry the heat, so more scattering can raise them.", "Branches are counted from the lowest at each wavevector.", "The phonons' mesh has 147 wavevectors, and a listed mode's share of the heat is that of all its equivalent wavevectors together. The modes nearest Γ also stand for the longer waves that the mesh misses, so their shares, and those of the lowest frequencies, depend on the mesh.", "Tunnelling between branches is in the conductivity, and is left out of the shares of the heat and of the medians.", "Wavevectors q are in the reciprocal axes of the conventional cell.", "The remaining notes are on the crystal's structure and ground state.", "The gap in r²SCAN is typically 20 to 30% too narrow, by our tests."], "structure": {"cell": {"a": 6.956, "b": 5.404, "c": 12.137, "beta": 103.75}, "sites": [["Ba", "4e", 0.1749, 0.1073, 0.1834], ["Mg", "4e", 0.3535, 0.5916, 0.3963], ["B", "4e", 0.2087, 0.0914, 0.4393], ["B", "4e", 0.369, 0.6386, 0.1202], ["O", "4e", 0.1528, 0.1811, 0.8947], ["O", "4e", 0.1655, 0.6203, 0.8785], ["O", "4e", 0.3192, 0.08, 0.5535], ["O", "4e", 0.3624, 0.6214, 0.2301], ["O", "4e", 0.4146, 0.6513, 0.5697]], "relaxed_in": "r²SCAN", "starting_structure": "a guess, made by putting other elements into another crystal's structure, and relaxing or resizing it with learned potentials"}, "values": {"conductivity_W_per_m_K": 1.8, "conductivity_by_axis_W_per_m_K": {"a": 1.5, "b": 2.2, "c": 1.7}, "principal_conductivities_W_per_m_K": [1.5, 1.8, 2.2], "isotopically_pure_conductivity_W_per_m_K": 1.9, "conductivity_in_100_nm_grains_W_per_m_K": 1.5, "conductivity_by_axis_within_one_100_nm_grain_W_per_m_K": {"a": 1.1, "b": 1.9, "c": 1.4}, "frequency_below_which_heat_is_carried_in_100_nm_grains_cm-1": {"50%": 54, "90%": 239}, "percent_of_heat_by_the_lowest_three_branches_in_100_nm_grains": 61, "lattice_thermal_diffusivity_mm2_per_s": 0.86, "isochoric_heat_capacity_MJ_per_m3_K": 2.14, "heat_carriers": {"median_free_path_nm": 21, "median_speed_km_per_s": 2.4, "median_lifetime_ps": 7.0, "percent_of_heat_capacity_that_carries_half_the_heat": 0.53}, "frequency_below_which_heat_is_carried_cm-1": {"50%": 45, "90%": 214}, "percent_of_heat_by_frequency_cm-1": {"0 to 50": 56, "50 to 100": 27, "100 to 150": 3, "150 to 200": 3, "200 to 250": 4, "250 to 300": 3, "over 300": 4}, "percent_of_heat_by_branch": {"1": 24, "2": 34, "3": 12, "4": 6, "5": 2, "6": 1, "7 to 108": 21}, "modes_that_carry_the_most_heat": [{"branch": 2, "at": "q = (1/7, 0, 0)", "equivalent_wavevectors": 2, "frequency_cm-1": 17, "speed_km_per_s": 2.6, "lifetime_ps": 100, "percent_of_heat": 8.8}, {"branch": 2, "at": "q = (1/7, 1/7, 0)", "equivalent_wavevectors": 4, "frequency_cm-1": 38, "speed_km_per_s": 3.6, "lifetime_ps": 14, "percent_of_heat": 5.1}, {"branch": 2, "at": "q = (0, 1/7, 0)", "equivalent_wavevectors": 2, "frequency_cm-1": 34, "speed_km_per_s": 3.6, "lifetime_ps": 17, "percent_of_heat": 3.9}, {"branch": 3, "at": "q = (1/7, 0, 0)", "equivalent_wavevectors": 2, "frequency_cm-1": 30, "speed_km_per_s": 4.1, "lifetime_ps": 18, "percent_of_heat": 3.8}, {"branch": 1, "at": "q = (1/7, 1/7, 0)", "equivalent_wavevectors": 4, "frequency_cm-1": 31, "speed_km_per_s": 3.1, "lifetime_ps": 13, "percent_of_heat": 3.3}, {"branch": 1, "at": "q = (1/7, 0, −1/3)", "equivalent_wavevectors": 2, "frequency_cm-1": 28, "speed_km_per_s": 2.6, "lifetime_ps": 20, "percent_of_heat": 2.5}, {"branch": 3, "at": "q = (1/7, 1/7, 0)", "equivalent_wavevectors": 4, "frequency_cm-1": 55, "speed_km_per_s": 4.1, "lifetime_ps": 5.1, "percent_of_heat": 2.4}, {"branch": 2, "at": "q = (1/7, 0, −1/3)", "equivalent_wavevectors": 2, "frequency_cm-1": 39, "speed_km_per_s": 3.4, "lifetime_ps": 12, "percent_of_heat": 2.4}], "heat_capacity_weighted_anharmonic_linewidth_percent_of_frequency": 2.8, "cubic_forces_at_classical_thermal_displacements_percent_of_harmonic": 13, "four_phonon_percent_of_heat_carrying_phonons_scattering": 14, "tunnelling_percent_of_conductivity": 22}, "ground_state": {"method": "r²SCAN", "program": "dft", "energy_above_hull_meV_per_atom": 0, "magnetic_order": "none"}, "notes_on_the_results": {"notes": ["The direction of the lowest principal value lies 18° from a.", "The conductivity would be 14% higher without four-phonon scattering, and unchanged in the relaxation-time approximation.", "Our own correction for the longest sound waves, which phono3py's mesh samples poorly, gives 14% of the conductivity.", "The grains' walls are taken to scatter every phonon. The conductivity in grains includes 0.39 W/(m K) of tunnelling, which was calculated again with the walls' scattering added to the modes' widths. The values by axis within one grain include tunnelling.", "Tunnelling isn't calculated again for the mean values without four-phonon scattering and with one isotope of each element, but is held at 0.39 W/(m K).", "By the fitted force constants, the lowest optical mode at Γ is 57 cm⁻¹, with 60% of its kinetic energy on Ba, 23% on O and 12% on Mg; and the lowest mode of the waves that double the cell, at q = (0, 0, 1/2), is 32 cm⁻¹, moving the atoms mostly along a, with 54% of its kinetic energy on Ba and 29% on O. Under 40 cm⁻¹ the fit can be off by tens of cm⁻¹, and can hide a weak instability. A mode can be low because its atoms are heavy, so these shares needn't show which atom is held most loosely.", "A separate calculation of its harmonic spectrum, by frozen waves, found no imaginary mode at its own wavevectors."]}, "run_times": {"this_property": ["Drawing of randomly displaced supercells: 4 s on 4 vCPUs (AMD EPYC).", "r²SCAN single point, 74 runs: from 5 s (108 atoms, 2 k-points) to 36 s (180 atoms, 6 k-points) on 16 vCPUs, summing to 17 min.", "r²SCAN DFPT permittivity and Born charges with their ground state (36 atoms, 24 k-points, further k-points of its own for the field's response): 29 s on 16 vCPUs (AMD EPYC).", "phono3py and FourPhonon, phonon Boltzmann transport with three-phonon scattering and randomly sampled four-phonon processes, after a fit of force constants to given forces (36 atoms, 147 three-phonon q-points): 12 min on 16 vCPUs (Intel Xeon).", "Together these used 7.8 vCPU-hours."]}}